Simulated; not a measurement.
{"formula": "LaGaPo2", "space_group": "R-3m", "property": "band gap", "method": {"name": "HSE06, without phonons or spin–orbit coupling, but for the values that name the coupling", "program": "dft", "known_error": "We have no test against measurement on compounds of Po or At, and in our tests on 56 of Tl, Pb or Bi, HSE06 without spin–orbit coupling missed the measured gap by 0.5 eV on average, and was usually too wide."}, "notes": ["The change that spin–orbit coupling makes to the gap is from HSE06 made self-consistent with it.", "The gap with the coupling is the one to compare with measurement.", "In our tests on 16 gaps under 4 eV, HSE06 with the coupling was 0.2 eV narrower than measured on average, and it can be 1 eV narrower in an ionic crystal.", "Coordinates of k are in the reciprocal axes of the conventional cell.", "The remaining notes are on the crystal's structure and ground state.", "Nearly all the compounds of Po from which the hull is built are copies of like elements' compounds, so a missing competing phase is likelier than usual."], "caution": "The crystal's structure or ground state is in some doubt; see the notes after the results.", "values": {"band_gap_eV": 0.72, "gap_type": "indirect", "valence_top_at": "zone-boundary point k = (0, 0, 1.5)", "conduction_bottom_at": "zone-boundary point k = (0, 0.5, 1)", "least_direct_gap_eV": 1.41, "least_direct_gap_at": "zone-boundary point k = (0, 0, 1.5)", "band_gap_with_spin_orbit_eV": 0.33, "least_direct_gap_with_spin_orbit_eV": 1.02}, "structure": {"cell": {"a": 4.623, "c": 23.209}, "sites": [["Ga", "3a", 0, 0, 0], ["La", "3b", 0, 0, 0.5], ["Po", "6c", 0, 0, 0.2507]], "relaxed_in": "r²SCAN+rVV10", "starting_structure": "a guess, made by putting other elements into a structure that a learned potential had relaxed, and scaling its cell"}, "ground_state": {"method": "r²SCAN+rVV10", "program": "dft", "energy_above_hull_meV_per_atom": 136, "band_gap_eV": 0.63, "band_gap_with_spin_orbit_eV": 0.32, "magnetic_order": "none"}, "notes_on_the_results": {"notes": ["The remaining notes are on the crystal's structure and ground state.", "The crystal's strongest bonds, judged by their lengths, formed layers before its relaxation, and now form a three-dimensional network.", "Another structure of this formula, one built by analogy with a form of LaGaTe₂, in space group P2_1/m, lies 114 meV per atom below the crystal."]}, "run_times": {"this_property": ["HSE06 single point with band energies, 2 runs (4 atoms): 18 s (36 k-points, bands at 1 k-point) and 37 s (108 k-points, bands at 2 k-points) on 16 vCPUs (Intel Xeon).", "HSE06+SOC single point with band energies (4 atoms, 36 k-points, bands at 1 k-point): 1.7 min on 16 vCPUs (Intel Xeon).", "Together these used 41 vCPU-minutes."]}}